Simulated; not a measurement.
{"material": "Cmc2₁ Ge₂ON₂(110) on Pnma YScO₃(110)", "family": "junctions of semiconductors and insulators", "design": {"substrate": "YScO3", "film": "Ge2ON2", "fit": 1}, "method": "One abrupt interface between two stoichiometric slabs in vacuum, at 0 K, with the film strained to the substrate. Indices are on the axes of each space group's standard setting. Each crystal was relaxed beforehand in r²SCAN+rVV10 in VASP. The learned potential PET-MAD ranked its faces and endings, and with D3 chose the arrangement, and but for magnetic metals and some other magnets set the film's thinning and inner displacements and each slab's far face, which DFT holds as they are. r²SCAN+rVV10 in our DFT code (PAW, 480 eV, dipole correction) relaxed up to 6 Å on each side of the interface, and the same atoms of each slab alone, for up to three pairs of endings. The values are those of the pair with the highest work of separation less the cost of its two cuts, which is the potential's less what the bare slabs gain in DFT. Band edges are those of the unstrained bulk crystals in HSE06, plus any spin–orbit shift from r²SCAN in VASP, lined up by the atoms' potentials in each slab's middle, and followed to the interface along any field there.", "check_against_measurements": {"summary": "The valence offsets were compared with published measurements on 103 pairs, whatever face was measured, and the conduction offsets on 40, many of them derived from measured gaps. They were 0.91 and 0.93 eV off (root mean square). Half of the valence offsets were within 0.38 eV, but 19 missed by over 1 eV, and the worst by 3.9 eV. Sorted afterwards, those with a face that is said to be made neutral by a partly filled plane, or with a warning of a field, did no better than predicting no change, and those with a gap of over 6 eV were about 1.2 eV off. The work and the dipole are unchecked. About a fifth of the library was added after this comparison: most of its magnets, ordered alloys and semimetals, every crystal of over 24 atoms, and those with Pr, Nd or a noble gas.", "properties": {"valence offset": {"bar": "missed, with a mean error in a change of 0.92 eV, against a bar of 0.35 and 1.76 for predicting no change", "least_change_taken_as_resolved": "0.95 eV"}, "conduction offset": {"bar": "missed, with a mean error in a change of 0.70 eV, against a bar of 0.35 and 1.42 for predicting no change", "least_change_taken_as_resolved": "0.95 eV"}}}, "warnings": ["Nothing tests how far the two crystals would react in time, or whether this interface could be grown. Other faces, endings or oxygen contents can give very different values."], "caution": "Some of these results are doubtful; see the notes after them.", "substrate": {"formula": "YScO3", "space_group": "Pnma", "lattice_lengths_A": [5.715, 7.888, 5.417], "face": "(110)", "cells_in_the_ending": 1, "outer_planes_before_relaxing": "O₂, YO at 0.7 Å, Sc₂ at 1.4 Å, YO at 2.1 Å (the cut goes through a plane of YO₃, and leaves it partly filled, with O₂)", "on_the_relaxed_bare_face": "each element's outermost atom lies at a depth of 0.0 Å for O, 0.5 Å for Y and 1.2 Å for Sc", "hse06_gap_eV": 6.3, "r2scan_rvv10_gap_without_spin_orbit_coupling_eV": 5.03, "spin_orbit_coupling_included": true, "bare_ionisation_energy_eV": 7.58, "bare_electron_affinity_eV": 1.27}, "film": {"formula": "Ge2ON2", "space_group": "Cmc2_1", "lattice_lengths_A": [9.301, 5.747, 5.109], "face": "(110)", "cells_in_the_ending": 1, "outer_planes_before_relaxing": "GeN, O at 0.4 Å, GeN at 1.4 Å, GeN at 1.9 Å", "on_the_relaxed_bare_face": "each element's outermost atom lies at a depth of 0.0 Å for N, 0.4 Å for Ge and 0.4 Å for O", "note": "The lattice lengths are the unstrained crystal's, and the bare levels the strained film's.", "hse06_gap_eV": 4.46, "r2scan_rvv10_gap_without_spin_orbit_coupling_eV": 3.38, "spin_orbit_coupling_included": true, "bare_ionisation_energy_eV": 7.76, "bare_electron_affinity_eV": 3.31}, "fit": "2 cells of Ge₂ON₂(110) on 1 of YScO₃(110), with [1-10] along [001], in 52.8 Å² and 160 atoms; the film is strained by −0.9% and −4.7% in the plane and +1.5% along its normal", "values": {"valence_offset_eV": 0.65, "conduction_offset_eV": -1.2, "work_of_separation_J_per_m2": 2.28, "shortest_distance_across_A": 1.75, "interface_dipole_eV": 0.83, "alignment": "straddling (type I), with the lower conduction edge in Ge₂ON₂ and the higher valence edge in Ge₂ON₂"}, "standard_errors": {}, "definitions": {"valence_offset_eV": "The film's valence edge less the substrate's.", "conduction_offset_eV": "The film's conduction edge less the substrate's.", "work_of_separation_J_per_m2": "The energy to part the interface into two relaxed slabs, with the film still strained.", "shortest_distance_across_A": "The shortest distance between an atom of the substrate and one of the film.", "interface_dipole_eV": "How far joining raises the film's levels against the substrate's, from where a common vacuum level puts them."}, "search": ["the learned potential PET-MAD, with D3's dispersion, relaxed 64 placings of 2 pairs of endings, and has a work of separation of 2.30 J/m² for this one", "YScO₃ ends, before relaxing and in one cell of its face, in O₂, YO at 0.7 Å, Sc₂ at 1.4 Å, YO at 2.1 Å (the cut goes through a plane of YO₃, and leaves it partly filled, with O₂)", "Ge₂ON₂ ends, before relaxing and in one cell of its face, in GeN, O at 0.4 Å, GeN at 1.4 Å, GeN at 1.9 Å"], "other_endings": ["in the same DFT with YScO₃ ending in Y, O₂ at 0.5 Å, O at 0.9 Å, Sc₂ at 1.5 Å (the cut goes through a plane of YO₃, and leaves it partly filled, with O₂), which ranks 0.08 J/m² behind: valence offset +0.61 eV, conduction offset −1.23 eV, dipole +2.52 eV and work of separation 2.10 J/m², with a bare ionisation energy of 5.86 eV for YScO₃ and Ge–O nearest across (its joined cell's furthest atom, of O, moved 1.63 Å; less sure, for a rearranged joined cell and the start of a reaction or of mixing)"], "bonding": "shortest distance across 1.75 Å (Ge–O, the film's atom first); contacts within 1.17 times their covalent radii and 0.7 Å of both atoms' shortest: Ge–O 3.8 per nm² at 1.75–1.81 Å, N–Sc 3.8 per nm² at 2.13–2.30 Å, O–Y 1.9 per nm² at 2.39 Å, N–Y 1.9 per nm² at 2.70 Å", "structure": {"cell_A": [[5.417, 0.0, 0.0], [0.0, 9.741, 0.0], [0.0, 0.0, 51.2]], "symbols": "O O Y O Sc Sc O Y O O O O Y O Sc Sc O Y O O O O Y O Sc Sc O Y O O O O Y O Sc Sc O Y O O O O Y O Sc Sc O Y O O O O Y O Sc Sc O Y O O O O Y O Sc Sc O Y O O O O Y O Sc Sc O Y O O N Ge O N Ge Ge N O Ge N N Ge O N Ge Ge N O Ge N N Ge O N Ge Ge N O Ge N N Ge O N Ge Ge N O Ge N N Ge O N Ge Ge N O Ge N N Ge O N Ge Ge N O Ge N N Ge O N Ge Ge N O Ge N N Ge O N Ge Ge N O Ge N", "substrate_atoms": 80, "positions_from_the_learned_potential_A": [[0.7, 5.64, 6.79], [3.44, 7.28, 7.32], [2.66, 5.24, 7.36], [3.9, 3.23, 7.5], [2.57, 2.07, 8.32], [5.25, 6.8, 8.04], [1.34, 0.5, 8.54], [2.68, 8.5, 9.02], [1.79, 3.79, 9.01], [4.27, 5.47, 9.28], [1.55, 6.61, 9.38], [4.78, 8.32, 9.54], [5.09, 3.46, 9.44], [3.81, 1.44, 9.74], [0.12, 0.33, 10.3], [2.6, 5.18, 10.47], [1.7, 8.98, 11.03], [0.08, 7.03, 11.27], [0.75, 2.13, 11.19], [3.72, 3.71, 11.48], [1.01, 5.01, 11.71], [3.38, 6.6, 11.82], [2.85, 1.66, 11.85], [4.4, 9.49, 12.1], [2.71, 8.38, 12.71], [0.0, 3.51, 12.71], [1.03, 7.31, 13.29], [2.61, 5.32, 13.57], [2.01, 0.43, 13.6], [4.39, 2.05, 13.82], [1.68, 3.3, 13.91], [4.71, 4.92, 14.13], [5.31, 0.02, 14.16], [3.73, 7.78, 14.44], [0.0, 6.71, 15.02], [2.71, 1.84, 15.02], [1.68, 5.63, 15.6], [0.1, 3.65, 15.89], [0.7, 8.49, 15.92], [3.73, 0.37, 16.13], [1.03, 1.62, 16.23], [3.41, 3.24, 16.44], [2.81, 8.09, 16.48], [4.39, 6.11, 16.76], [2.71, 5.03, 17.34], [0.0, 0.16, 17.34], [1.03, 3.95, 17.92], [2.61, 1.97, 18.2], [2.01, 6.82, 18.23], [4.39, 8.44, 18.45], [1.68, 9.68, 18.54], [4.71, 1.56, 18.76], [5.31, 6.41, 18.79], [3.73, 4.43, 19.07], [0.0, 3.35, 19.65], [2.71, 8.22, 19.65], [1.7, 2.24, 20.26], [0.09, 0.34, 20.6], [0.7, 5.12, 20.49], [3.75, 6.78, 20.7], [1.03, 8.05, 20.83], [3.4, 9.61, 21.22], [2.82, 4.78, 21.12], [4.48, 2.61, 21.37], [2.72, 1.68, 21.93], [0.02, 6.56, 21.85], [1.0, 0.81, 22.74], [2.66, 8.12, 22.92], [2.21, 3.41, 22.82], [4.4, 5.07, 22.89], [1.7, 6.18, 22.91], [4.85, 8.09, 23.22], [0.1, 3.2, 23.37], [4.15, 1.66, 24.44], [0.03, 9.63, 24.37], [2.77, 4.77, 24.31], [1.54, 8.48, 24.76], [0.29, 6.52, 24.9], [0.94, 4.49, 24.93], [3.45, 6.61, 24.82], [4.97, 1.73, 44.41], [5.33, 0.09, 44.02], [1.48, 9.1, 43.97], [4.16, 8.95, 43.01], [4.29, 2.29, 42.84], [2.52, 9.63, 42.62], [2.62, 1.66, 42.38], [5.29, 1.88, 41.41], [1.53, 2.32, 41.07], [1.86, 8.97, 41.06], [1.97, 1.66, 39.42], [2.29, 9.63, 39.42], [3.94, 9.17, 39.04], [1.2, 8.97, 38.12], [1.34, 2.33, 37.85], [4.97, 9.63, 37.69], [5.11, 1.66, 37.42], [2.39, 1.85, 36.52], [4.03, 2.32, 36.12], [4.34, 8.96, 36.11], [4.39, 1.66, 34.46], [4.71, 9.63, 34.46], [0.95, 9.17, 34.07], [3.62, 8.97, 33.15], [3.76, 2.33, 32.88], [1.98, 9.63, 32.73], [2.12, 1.66, 32.46], [4.82, 1.85, 31.56], [1.04, 2.32, 31.16], [1.37, 8.96, 31.15], [1.46, 1.68, 29.47], [1.77, 9.65, 29.52], [3.38, 9.14, 29.04], [0.63, 8.95, 28.29], [0.89, 2.33, 27.84], [4.47, 9.67, 27.76], [4.65, 1.68, 27.46], [1.91, 1.7, 26.48], [3.58, 2.22, 26.07], [4.11, 9.0, 26.13], [4.97, 6.6, 44.41], [5.33, 4.96, 44.02], [1.48, 4.23, 43.97], [4.16, 4.08, 43.01], [4.29, 7.16, 42.84], [2.52, 4.76, 42.62], [2.62, 6.53, 42.38], [5.29, 6.75, 41.41], [1.53, 7.19, 41.07], [1.86, 4.09, 41.06], [1.97, 6.53, 39.42], [2.29, 4.76, 39.42], [3.94, 4.3, 39.04], [1.2, 4.1, 38.12], [1.34, 7.2, 37.85], [4.97, 4.76, 37.69], [5.11, 6.53, 37.42], [2.39, 6.72, 36.52], [4.03, 7.19, 36.12], [4.34, 4.09, 36.11], [4.39, 6.53, 34.46], [4.71, 4.76, 34.46], [0.95, 4.3, 34.07], [3.62, 4.1, 33.15], [3.76, 7.2, 32.88], [1.98, 4.76, 32.73], [2.12, 6.53, 32.46], [4.82, 6.72, 31.56], [1.04, 7.19, 31.16], [1.36, 4.09, 31.14], [1.38, 6.49, 29.54], [1.72, 4.72, 29.46], [3.37, 4.33, 29.04], [0.64, 4.09, 28.11], [0.61, 7.19, 28.09], [4.36, 4.65, 27.6], [4.54, 6.47, 27.34], [1.73, 6.73, 26.79], [3.27, 7.46, 26.34], [3.73, 4.0, 26.03]], "relaxed_positions_A": [[0.7, 5.64, 6.79], [3.44, 7.28, 7.32], [2.66, 5.24, 7.36], [3.9, 3.23, 7.5], [2.57, 2.07, 8.32], [5.25, 6.8, 8.04], [1.34, 0.5, 8.54], [2.68, 8.5, 9.02], [1.79, 3.79, 9.01], [4.27, 5.47, 9.28], [1.55, 6.61, 9.38], [4.78, 8.32, 9.54], [5.09, 3.46, 9.44], [3.81, 1.44, 9.74], [0.12, 0.33, 10.3], [2.6, 5.18, 10.47], [1.7, 8.98, 11.03], [0.08, 7.03, 11.27], [0.75, 2.13, 11.19], [3.72, 3.71, 11.48], [1.01, 5.01, 11.71], [3.38, 6.6, 11.82], [2.85, 1.66, 11.85], [4.4, 9.49, 12.1], [2.71, 8.38, 12.71], [0.0, 3.51, 12.71], [1.03, 7.31, 13.29], [2.61, 5.32, 13.57], [2.01, 0.43, 13.6], [4.39, 2.05, 13.82], [1.68, 3.3, 13.91], [4.71, 4.92, 14.13], [5.31, 0.02, 14.16], [3.73, 7.78, 14.44], [0.0, 6.71, 15.02], [2.71, 1.84, 15.02], [1.68, 5.63, 15.6], [0.1, 3.65, 15.89], [0.7, 8.49, 15.92], [3.73, 0.37, 16.13], [1.03, 1.62, 16.23], [3.41, 3.24, 16.44], [2.81, 8.09, 16.48], [4.39, 6.11, 16.76], [2.71, 5.03, 17.34], [0.0, 0.16, 17.34], [1.03, 3.95, 17.92], [2.61, 1.97, 18.2], [2.01, 6.82, 18.23], [4.39, 8.44, 18.45], [1.68, 9.68, 18.54], [4.71, 1.56, 18.76], [5.31, 6.41, 18.79], [3.73, 4.43, 19.07], [0.0, 3.35, 19.65], [2.71, 8.22, 19.65], [1.7, 2.24, 20.27], [0.08, 0.34, 20.6], [0.7, 5.12, 20.5], [3.74, 6.77, 20.7], [1.03, 8.05, 20.83], [3.41, 9.6, 21.22], [2.82, 4.78, 21.12], [4.48, 2.6, 21.37], [2.72, 1.67, 21.92], [0.01, 6.56, 21.85], [1.0, 0.81, 22.74], [2.65, 8.12, 22.92], [2.22, 3.4, 22.83], [4.41, 5.07, 22.9], [1.69, 6.17, 22.92], [4.85, 8.09, 23.23], [0.1, 3.19, 23.36], [4.16, 1.66, 24.46], [0.04, 9.63, 24.37], [2.77, 4.76, 24.31], [1.54, 8.47, 24.77], [0.28, 6.5, 24.9], [0.94, 4.48, 24.92], [3.44, 6.61, 24.82], [4.98, 1.73, 44.42], [5.34, 0.09, 44.03], [1.49, 9.1, 43.98], [4.17, 8.95, 43.02], [4.3, 2.29, 42.84], [2.53, 9.63, 42.63], [2.63, 1.66, 42.39], [5.3, 1.88, 41.42], [1.54, 2.32, 41.08], [1.87, 8.97, 41.07], [1.98, 1.66, 39.43], [2.3, 9.63, 39.43], [3.95, 9.17, 39.05], [1.21, 8.97, 38.13], [1.35, 2.33, 37.85], [4.98, 9.63, 37.7], [5.13, 1.66, 37.43], [2.4, 1.86, 36.53], [4.04, 2.32, 36.13], [4.35, 8.97, 36.12], [4.4, 1.66, 34.47], [4.72, 9.63, 34.47], [0.96, 9.17, 34.08], [3.63, 8.97, 33.16], [3.77, 2.33, 32.89], [1.99, 9.63, 32.74], [2.13, 1.66, 32.47], [4.83, 1.86, 31.57], [1.05, 2.32, 31.16], [1.38, 8.96, 31.16], [1.46, 1.68, 29.48], [1.77, 9.65, 29.52], [3.38, 9.14, 29.04], [0.64, 8.95, 28.3], [0.89, 2.33, 27.84], [4.48, 9.67, 27.76], [4.65, 1.68, 27.47], [1.91, 1.69, 26.5], [3.58, 2.22, 26.08], [4.11, 9.0, 26.12], [4.98, 6.6, 44.42], [5.34, 4.96, 44.03], [1.49, 4.23, 43.98], [4.17, 4.08, 43.02], [4.3, 7.16, 42.84], [2.53, 4.76, 42.63], [2.63, 6.53, 42.39], [5.3, 6.75, 41.42], [1.54, 7.19, 41.08], [1.87, 4.1, 41.07], [1.98, 6.53, 39.43], [2.3, 4.76, 39.43], [3.95, 4.3, 39.05], [1.21, 4.1, 38.13], [1.35, 7.2, 37.85], [4.98, 4.76, 37.7], [5.13, 6.53, 37.43], [2.4, 6.73, 36.53], [4.04, 7.19, 36.13], [4.35, 4.09, 36.12], [4.4, 6.53, 34.47], [4.72, 4.76, 34.47], [0.96, 4.3, 34.08], [3.63, 4.1, 33.16], [3.77, 7.2, 32.89], [1.99, 4.76, 32.74], [2.13, 6.53, 32.47], [4.83, 6.73, 31.57], [1.05, 7.19, 31.16], [1.37, 4.09, 31.15], [1.38, 6.49, 29.55], [1.72, 4.72, 29.46], [3.37, 4.32, 29.05], [0.64, 4.09, 28.13], [0.6, 7.18, 28.09], [4.35, 4.66, 27.61], [4.53, 6.47, 27.33], [1.72, 6.72, 26.8], [3.24, 7.47, 26.33], [3.73, 4.0, 26.05]], "largest_force_eV_per_A": 0.066}, "notes_on_the_results": {"warnings": ["YScO₃'s bare levels, and so the dipole, are those of its partly filled plane, and may be far from a real surface's. So may the line-up, where the crystals hardly bond.", "The crystals have begun to react or mix, and the values include that. These atoms have lost at least half of their shortest bonds to their own crystal, and are bonded to the other: 1 O of YScO₃ (from Sc to Ge)."]}, "run_times": ["structure search with the learned potential PET-MAD and D3 (160 atoms): 594 s on 16 vCPUs (AMD EPYC).", "r²SCAN+rVV10 potentials and edges of a bulk crystal in our DFT code, 2 runs (10 to 20 atoms): 5 to 13 s each on 16 vCPUs (AMD EPYC).", "HSE06 band edges of a bulk crystal in our DFT code (20 atoms): 14 s on 60 vCPUs (AMD EPYC).", "HSE06 band edges of a bulk crystal in our DFT code (10 atoms): 33 s on 16 vCPUs (AMD EPYC).", "r²SCAN+rVV10 relaxation of a slab in our DFT code, 5 runs (80 to 160 atoms): 80 to 477 s each on 16 vCPUs (AMD EPYC, Intel Xeon).", "r²SCAN+rVV10 single point of a slab in our DFT code, 5 runs (80 to 160 atoms): 27 to 244 s each on 16 vCPUs (AMD EPYC, Intel Xeon)."]}